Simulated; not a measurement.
{"formula": "Sr2Zn2Bi3", "space_group": "C2/m", "property": "Bader charges", "method": {"name": "r²SCAN+rVV10, with Bader's analysis of the density", "program": "our DFT code", "known_error": "In our tests on over 100 crystals, our DFT code's and VASP's mean charges of an element differed by 0.01 e in the median, and by about 0.3 e at most, in perchlorates, where our DFT code's match a calculation with all the electrons."}, "notes": ["Sites are numbered by element in the order of the structure's list, and are given only where an element's atoms differ by 0.05 e or more.", "A Bader charge is not an oxidation state: in a salt it's usually smaller, and in an alloy it also counts how the atoms share the space.", "Our own script averages the atoms' charges, and gives any maximum of the density on a bond between two like atoms of a non-metal or metalloid to those atoms.", "Electrons between the atoms, as in an electride, count as an atom's unless the density has a maximum there.", "The values leave out spin–orbit coupling."], "caution": "The crystal's structure or ground state is in some doubt; see the notes after the results.", "values": {"mean_charges_e": {"Sr": 1.38, "Zn": 0.2, "Bi": -1.05}, "charges_of_unlike_sites_e": {"Zn1": 0.24, "Zn2": 0.15}, "mean_basin_volumes_Å3": {"Sr": 20.8, "Zn": 19.8, "Bi": 43.5}}, "structure": {"cell": {"a": 17.456, "b": 4.694, "c": 12.898, "beta": 126.65}, "sites": [["Sr", "4i", 0.0929, 0, 0.4351], ["Sr", "4i", 0.2414, 0, 0.8454], ["Zn", "4i", 0.0946, 0, 0.1585], ["Zn", "4i", 0.4614, 0, 0.1937], ["Bi", "4i", 0.1074, 0, 0.9538], ["Bi", "4i", 0.3406, 0, 0.6911], ["Bi", "4i", 0.4098, 0, 0.3639]], "relaxed_in": "r²SCAN+rVV10", "starting_structure": "a guess, made by putting other elements into another crystal's structure, and relaxing or resizing it with learned potentials"}, "ground_state": {"method": "r²SCAN+rVV10", "program": "our DFT code", "energy_above_hull_meV_per_atom": 32, "magnetic_order": "none"}, "notes_on_the_results": {"notes": ["The remaining notes are on the crystal's structure and ground state.", "The ground state's bands, in r²SCAN+rVV10, touch or overlap only slightly, and that functional can close a real gap."]}, "run_times": {"this_property": ["Our DFT code, r²SCAN+rVV10 single point with Bader charges (14 atoms, 240 k-points): 34 s on 16 vCPUs (AMD EPYC)."]}}